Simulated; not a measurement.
{"material": "amorphous Si₅₆Mg₄₄ oxynitride with 30% N", "family": "silicate, aluminate and oxynitride glasses", "design": {"Al": 0, "Mg": 44, "Sr": 0, "La": 0, "Y": 0, "Sc": 0, "Ta": 0, "Ti": 0, "nitrogen": 30}, "nominal_atomic_percent": {"Si": 23.76, "Mg": 18.67, "O": 40.3, "N": 17.27}, "method": "One small cell of this glass, which a learned potential quenched from the melt. r²SCAN in the DFT code relaxed the atoms without spin, in a cell whose volume the potential had set, and HSE06 was run on the result. A gap lies between a cell's highest filled and lowest empty levels at Γ, so tail and defect states count. The formation energy is from the elements' crystals and O₂ and N₂ molecules, with no correction. The quench is many orders of magnitude faster than any real melt's, and the glass has no hydrogen or pores, so a deposited film may be denser or lighter. This composition may crystallise, unmix or lose nitrogen when it is really melted.", "check_against_measurements": "None of these values has been checked against measurements.", "atoms_in_the_cell": {"Mg": 15, "N": 14, "O": 32, "Si": 19}, "shows_crystalline_order": false, "formation_energy_ev_per_atom": -2.325, "r2scan_gap_ev": 3.702, "hse06_gap_ev": 4.626, "relaxation": {"converged": true, "steps": 5, "energy_change_ev": -0.119, "largest_force_left_ev_per_angstrom": 0.065}, "structure_from_the_learned_potential": {"cubic_cell_side_angstrom": 9.866, "positions_angstrom": {"Mg": [[0.304, 7.898, 2.98], [4.405, 1.047, 6.923], [9.761, 9.358, 5.538], [4.988, 6.69, 0.495], [1.305, 7.112, 8.471], [1.16, 2.736, 6.296], [6.341, 9.38, 1.3], [3.33, 9.794, 0.351], [2.085, 4.157, 9.069], [2.745, 8.36, 5.4], [6.951, 3.691, 2.426], [1.98, 2.66, 1.529], [6.987, 6.805, 8.076], [6.332, 8.58, 5.373], [9.046, 1.734, 3.456]], "N": [[1.152, 9.006, 9.097], [7.823, 2.111, 7.724], [2.992, 6.665, 6.55], [3.021, 9.41, 3.696], [9.164, 8.534, 1.304], [8.558, 5.522, 1.014], [9.048, 6.674, 8.713], [5.821, 9.343, 3.475], [6.061, 6.692, 6.188], [9.798, 3.731, 8.931], [1.589, 0.629, 1.434], [1.377, 4.546, 1.644], [6.111, 5.077, 3.771], [3.438, 4.499, 4.558]], "O": [[5.118, 0.941, 0.532], [8.988, 3.452, 2.636], [0.202, 7.509, 5.088], [9.519, 5.929, 3.328], [5.894, 3.533, 0.837], [9.176, 1.087, 0.057], [4.998, 7.058, 8.491], [2.535, 6.046, 9.661], [6.267, 1.282, 5.547], [7.944, 9.454, 6.265], [3.335, 2.934, 0.184], [2.099, 2.178, 3.479], [4.262, 7.122, 3.888], [1.898, 7.21, 2.169], [2.417, 4.077, 7.189], [0.353, 0.079, 3.693], [6.296, 3.937, 6.261], [0.705, 1.541, 7.808], [6.873, 7.591, 0.345], [4.427, 8.38, 1.429], [3.091, 2.019, 5.79], [0.953, 4.959, 5.471], [3.191, 0.605, 8.346], [9.103, 1.771, 5.43], [3.975, 5.534, 1.945], [8.272, 5.444, 5.567], [4.7, 2.169, 3.638], [4.578, 8.833, 6.414], [7.167, 1.718, 3.04], [5.295, 2.644, 8.298], [7.241, 4.701, 8.537], [1.562, 9.456, 6.452]], "Si": [[9.656, 4.809, 2.116], [4.919, 2.515, 0.103], [2.572, 5.134, 5.983], [6.653, 3.384, 7.733], [3.401, 2.758, 4.41], [6.633, 5.3, 5.373], [8.492, 7.224, 0.469], [2.363, 5.887, 1.434], [1.837, 0.502, 3.103], [5.94, 1.127, 3.87], [1.705, 0.186, 7.929], [9.282, 2.15, 8.694], [4.316, 8.575, 3.072], [7.808, 1.217, 6.262], [8.773, 5.026, 9.223], [4.58, 7.225, 6.943], [4.5, 5.508, 3.558], [9.649, 5.969, 4.952], [0.321, 9.683, 0.541]]}}, "structure_relaxed_by_dft": {"cubic_cell_side_angstrom": 9.866, "positions_angstrom": {"Mg": [[0.337, 7.877, 2.981], [4.412, 1.098, 6.913], [9.758, 9.351, 5.551], [4.853, 6.697, 0.44], [1.324, 7.108, 8.504], [1.132, 2.819, 6.359], [6.281, 9.337, 1.27], [3.315, 9.798, 0.321], [2.117, 4.176, 9.135], [2.782, 8.383, 5.41], [6.985, 3.721, 2.393], [1.99, 2.655, 1.539], [6.988, 6.81, 8.096], [6.324, 8.593, 5.359], [9.029, 1.728, 3.463]], "N": [[1.201, 9.006, 9.113], [7.814, 2.11, 7.728], [3.006, 6.687, 6.546], [2.994, 9.413, 3.708], [9.206, 8.486, 1.306], [8.545, 5.489, 1.014], [9.066, 6.653, 8.724], [5.786, 9.37, 3.464], [6.08, 6.698, 6.175], [9.805, 3.713, 8.94], [1.582, 0.629, 1.439], [1.384, 4.534, 1.569], [6.115, 5.075, 3.76], [3.44, 4.511, 4.586]], "O": [[5.114, 0.915, 0.495], [9.023, 3.41, 2.602], [0.157, 7.506, 5.049], [9.58, 5.892, 3.299], [5.939, 3.476, 0.821], [9.165, 1.05, 0.043], [5.006, 7.129, 8.468], [2.627, 6.088, 9.712], [6.241, 1.288, 5.557], [7.943, 9.469, 6.264], [3.36, 2.916, 0.206], [2.079, 2.191, 3.484], [4.276, 7.133, 3.904], [1.928, 7.172, 2.235], [2.418, 4.12, 7.236], [0.333, 0.089, 3.703], [6.285, 3.948, 6.265], [0.685, 1.524, 7.794], [6.878, 7.565, 0.327], [4.395, 8.378, 1.432], [3.049, 2.051, 5.813], [0.961, 4.97, 5.494], [3.194, 0.623, 8.312], [9.086, 1.792, 5.429], [3.99, 5.498, 1.964], [8.28, 5.399, 5.524], [4.664, 2.176, 3.651], [4.589, 8.848, 6.396], [7.148, 1.762, 3.073], [5.281, 2.653, 8.281], [7.246, 4.7, 8.536], [1.565, 9.442, 6.444]], "Si": [[9.673, 4.775, 2.086], [4.935, 2.492, 0.094], [2.583, 5.153, 6.009], [6.648, 3.391, 7.738], [3.37, 2.769, 4.427], [6.635, 5.302, 5.359], [8.493, 7.195, 0.478], [2.386, 5.876, 1.474], [1.813, 0.507, 3.11], [5.915, 1.152, 3.867], [1.703, 0.181, 7.919], [9.278, 2.138, 8.7], [4.285, 8.577, 3.071], [7.793, 1.232, 6.254], [8.778, 5.009, 9.218], [4.599, 7.245, 6.921], [4.506, 5.517, 3.564], [9.655, 5.947, 4.918], [0.327, 9.66, 0.543]]}}, "run_times": ["a learned potential's quench at 7 K/ps in LAMMPS, 4 melts to a run, 4 runs (396 to 403 atoms): 3,440 to 5,060 s each on 4 vCPUs (AMD EPYC, Intel Xeon).", "a learned potential's quench of 6 small cells in LAMMPS (80 atoms): 235 s on 4 vCPUs (AMD EPYC).", "r²SCAN relaxation, 6 runs (80 to 83 atoms): 13 to 58 s each on 16 vCPUs (AMD EPYC, Intel Xeon).", "r²SCAN single point, 6 runs (80 to 83 atoms): 5 to 10 s each on 16 vCPUs (AMD EPYC, Intel Xeon).", "HSE06 single point, 6 runs (80 to 83 atoms): 14 to 28 s each on 16 vCPUs (AMD EPYC, Intel Xeon)."]}